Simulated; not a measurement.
{"formula": "Cr4P3", "space_group": "C2/m", "property": "magnetic ground state among collinear orders", "method": {"name": "r²SCAN", "program": "dft", "known_error": "On metals of V to Ni other than oxides and halides in our tests, it told rightly whether a magnet has a net moment or is an antiferromagnet in 82 of 96, made strong magnets' net moments 14% too large on average, and gave moments to 13 of 22 that have no magnetic order. Its competing phases and elements may have used any of our builds. Put on one zero, their energies agreed within 0.13 meV per atom in nine of ten, but about one magnetic run in fifty ended in another state."}, "notes": ["The moments are spins alone, and a site's is that within a sphere whose radius is about 0.4 of its atom's shortest bond.", "A label such as Cr1 counts that element's sites, in the structure's order.", "Plain r²SCAN's moments in the antiferromagnetic metals that we tested were about right where the measured ones are large, but 1 to 2 μB too high where those are about 2 μB or less. Plain r²SCAN also gives moments, small or large, to many metals that have no magnetic order.", "r²SCAN's large moments on Cr made several metals' volumes over 5% too large in our tests."], "caution": "Some of these results are doubtful; see the notes after them.", "values": {"magnetic_order": "antiferromagnetic", "kind_of_order_is_decided_in_this_method": true, "net_moment_μB_per_formula_unit": 0.0, "site_moments_μB": {"Cr1": [2.32, -2.32], "Cr2": [0.19, -0.19], "Cr3": [2.63, -2.63], "Cr4": [2.65, -2.65], "Cr5": [2.46, -2.46]}, "list_of_orders": [{"order": "the ground state's order (spins opposed in none of the Cr2–Cr5 pairs at 2.69 Å, all of the Cr3–Cr5 pairs at 2.70 Å, all of the Cr2–Cr4 pairs at 2.75 Å, all of the Cr4–Cr5 pairs at 2.92 Å and all of the Cr1–Cr3 pairs at 2.94 Å)", "energy_meV_per_magnetic_atom": -144}, {"order": "spins opposed in none of the Cr3–Cr5 pairs at 2.70 Å, all of the Cr4–Cr5 pairs at 2.92 Å and all of the Cr1–Cr3 pairs at 2.94 Å (2.2 to 2.7 μB on only 7/8 of the Cr)", "energy_meV_per_magnetic_atom": -96}, {"order": "spins opposed in all of the Cr2–Cr5 pairs at 2.69 Å, all of the Cr3–Cr5 pairs at 2.70 Å, none of the Cr2–Cr4 pairs at 2.75 Å, all of the Cr4–Cr5 pairs at 2.92 Å and none of the Cr1–Cr3 pairs at 2.94 Å", "energy_meV_per_magnetic_atom": -82}, {"order": "parallel spins on Cr1, Cr3, Cr4 and Cr5 with Cr2 opposed", "energy_meV_per_magnetic_atom": 0}]}, "structure": {"cell": {"a": 12.758, "b": 3.486, "c": 8.844, "beta": 100.48}, "sites": [["Cr", "2a", 0, 0, 0], ["Cr", "2c", 0, 0, 0.5], ["Cr", "4i", 0.2215, 0, 0.1677], ["Cr", "4i", 0.3462, 0, 0.5622], ["Cr", "4i", 0.4339, 0, 0.2716], ["P", "4i", 0.064, 0, 0.2731], ["P", "4i", 0.1777, 0, 0.6453], ["P", "4i", 0.3621, 0, 0.0064]], "relaxed_in": "r²SCAN", "starting_structure": "a guess, made by putting other elements into another crystal's structure, and relaxing or resizing it with learned potentials"}, "ground_state": {"method": "r²SCAN", "program": "dft", "energy_above_hull_meV_per_atom": 0}, "notes_on_the_results": {"notes": ["By their coarse meshes of k-points, the list's energies can be several meV off.", "Learned potentials relaxed some other structures of this formula and put them higher, and DFT didn't calculate them, so one may still be lower.", "Spins are opposed in all of the Cr3–Cr5 pairs at 2.70 Å and in all of the Cr4–Cr5 pairs at 2.92 Å. The spins form alternating (102) layers, 1.9 Å apart.", "This is the lowest state found from 73 collinear starts. The list's distances and energies, per magnetic atom, are from rougher runs with fewer k-points, on one structure close to the final one. With the two compared states relaxed and with the full k-points, this state lies 37 meV per magnetic atom below the state that parallel spins led to. Some spins of a parallel start turned over by themselves, so there is no relaxed parallel state to compare with. The list leaves out further states, from −46 up. The atoms that count as magnetic here are 7/8 of the Cr."]}}